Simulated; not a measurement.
{"reaction": "Si(CH3)3(N(CH3)2) + C6H5OH → Si(CH3)3(OC6H5) + HN(CH3)2", "site": "C6H5OH stands for a phenolic hydroxyl. The surface is an oxidised carbon mask, or a resist.", "what": "Exchange. It breaks Si–N and H–O, and makes Si–O and H–N.", "about": "In area-selective deposition, unwanted growth often starts at a few sites or flaws of the surface that should stay bare. This is one first reaction at such a site, of a precursor, a fragment of one, an inhibitor, a co-reactant or a by-product. The second reactant is a small molecule that stands for one site of a surface, and its other groups only cap the bonds that would go on into the solid. It's free in the gas, so it lacks the solid's stiffness, crowding and neighbouring sites, and a cap that bends round and binds can set a value or a trend. Each molecule is taken as a monomer, though some dimerise, as many of Al's do. The entropies and rates are those of two free molecules, so they don't give a chance of sticking to a surface. The reaction was listed by rule, so the same pair may react faster in another way, and its molecules may never have been made. A complex may be held by a cap, and needn't be the lowest. Formulas show which atoms were joined at the start, and no multiple bonds.", "method": {"program": "PySCF 2.15.1, in Gaussian basis sets with density fitting. Elements beyond Kr have scalar-relativistic core potentials, and lighter ones no relativity.", "search": "The learned potential OrbMol-v2 searched each molecule's shapes, conformers and spins. It sought the path from random guesses with the bonds half made, and by drawing the free molecules together, and followed each saddle down on both sides. Isomers of one complex are taken to interconvert freely.", "structures": "The lowest few forms of each molecule and the lowest path's saddles were relaxed in ωB97X-D3(BJ), in def2-TZVP with def2-SVP on C and H. So were that path's intermediates, and the reactants' complex and the deepest one where the potential binds them by over 34 kJ/mol, in one whole spin. That functional also gave the harmonic vibrations (by finite differences), the dipoles, the Mayer bond orders and the Hirshfeld charges, whose free atoms are spherical, spin-restricted Hartree–Fock ones.", "energies": "Single points on those structures in def2-TZVPD, with no counterpoise correction. ωB97M-V is the main method, and each molecule has the spin that is lowest in it. Open shells are unrestricted, and so is a singlet saddle, pair's complex or molecule with a partly filled d shell, where ωB97X-D3(BJ) finds that lower. Those states were tested for stability only in that functional, from which the others start. The d⁰ molecules of Cr, Ru and Os were tested too, unless a doubt says otherwise, but are taken as open shells only where all four functionals prefer that by 8 kJ/mol or more, since exact exchange favours it. Other singlet molecules are restricted and untested. r²SCAN has no exact exchange, and usually puts barriers too low. Spin–orbit coupling is left out, but for the levels of free O, OH and halogen atoms, which are from separate first-order PBE0 runs in our DFT code.", "thermal_terms": "Ideal gases at 1 bar, of rigid rotors with unscaled harmonic vibrations, each in one conformer. The entropy of modes under about 100 cm⁻¹ is damped by Grimme's formula. All the methods share these terms.", "rates": "Transition-state theory from the free reactants over each saddle, with Eckart's tunnelling. That is in series with their meeting, as hard spheres 5 Å across, and with the products' parting, by detailed balance with such a meeting (or for a single product, with its falling apart at kT/h). They're forward rates, in the limit of high pressure, with any complex in a steady state. An error of 10 kJ/mol changes one eightfold at 300 °C. The shared entropies' error can be tenfold too, and isn't in the spread."}, "known_errors": ["Against measurements on small molecules, ωB97M-V missed three of our five marks. Its reaction enthalpies are off by 7 kJ/mol on average (8%) in 27 cases with no transition metal, which passed, and by 20 (24%) in 14 with one, which missed. Its 16 rates of abstraction are off threefold on average, which passed. Its 12 other rates are off twentyfold, and their changes between like cases by 106%, which missed. The worst are its only two of transition metals: Ti(NMe2)4 with NH3 is ten million times too slow, for no known reason, and Fe(CO)4 with H2, which changes spin, 20,000 times too fast. Its 20 activation energies are off by 7 kJ/mol (42%), which missed. In that order CCSD(T), which lacks that Ti case, is off by 6%, 16%, elevenfold, eightfold and 21%. Four more cases have no calculated rate. Nearly all the rates are of silanes and germanes, and none is of Mo, W, Ru, Rh or Ir, nor of an exchange between centres, a silylation, an addition to an oxo or a transfer of O.", "In 47 random cases with a rate, most of them small, a separate search from other random starts gave one over ten times higher in 1 (2%), by 300,000 times, and over ten times lower in 2.", "DFT refines only the potential's lowest saddle for a stage, unless that fails. ", "No site's model was checked against a measurement on a surface. So a small difference between two sites may be chance."], "molecules": {"Si(CH3)3(N(CH3)2)": {"spin": "singlet", "reacting_bonds": ["Si–N 1.74 Å, order 1.07"], "charges_e": ["Si +0.41"], "dipole_D": 0.31, "symmetry_number": 1}, "C6H5OH": {"spin": "singlet", "reacting_bonds": ["H–O 0.96 Å, order 0.96"], "dipole_D": 1.35, "symmetry_number": 1}, "Si(CH3)3(OC6H5)": {"spin": "singlet", "reacting_bonds": ["Si–O 1.67 Å, order 1.07"], "charges_e": ["Si +0.44"], "dipole_D": 1.3, "symmetry_number": 1}, "HN(CH3)2": {"spin": "singlet", "reacting_bonds": ["H–N 1.01 Å, order 0.98"], "dipole_D": 1.07, "symmetry_number": 1}}, "reaction_enthalpy_at_298_K_kJ_mol": {"ωB97M-V": -49.9, "PW6B95-D3(BJ)": -50.6, "PBE0-D3(BJ)": -46.3, "r²SCAN-D4": -50.0, "range": "4.3 kJ/mol, 9% of their mean size", "signs": "agree"}, "of_which_zero_point_kJ_mol": 1.9, "reaction_entropy_at_298_K_J_mol_K": -11.0, "ωB97M-V_reaction_free_energy_at_1_bar_kJ_mol": {"100 °C": -45.4, "200 °C": -43.6, "300 °C": -41.6, "400 °C": -39.5}, "paths": [{"whole_spin": "singlet", "tries": 176, "path": "The lowest found. A lower one may exist.", "stages": [{"saddle_between": "the reactants' complex and the products' complex, by descents on the potential, whose saddle is like this one", "imaginary_mode_cm-1": "102i", "enthalpy_over_the_free_reactants_at_298_K_kJ_mol": {"ωB97M-V": 44.4, "PW6B95-D3(BJ)": 46.8, "PBE0-D3(BJ)": 43.6, "r²SCAN-D4": 40.3, "range": "6.5 kJ/mol, 15% of their mean size", "signs": "agree"}, "of_which_zero_point_kJ_mol": 8.7, "entropy_at_298_K_J_mol_K": -200.3, "parting": ["Si–N 1.90 Å, order 0.74", "H–O 1.58 Å, order 0.18"], "forming": ["Si–O 2.33 Å, order 0.31", "H–N 1.06 Å, order 0.81"], "charge_on_the_first_reactants_atoms_e": 0.33, "structure_Å": "C 0.00 0.00 0.00; H 0.39 0.59 0.84; H 0.50 0.30 -0.93; H 0.19 -1.07 0.19; N -1.45 0.24 -0.11; C -2.10 -0.66 -1.08; H -1.99 -1.70 -0.75; H -3.17 -0.42 -1.14; H -1.65 -0.54 -2.07; Si -1.88 2.08 -0.31; C -3.71 2.43 -0.22; H -4.07 2.90 -1.15; H -4.28 1.50 -0.07; H -3.94 3.07 0.63; C -0.61 3.22 0.45; H 0.31 3.26 -0.15; H -1.04 4.23 0.45; H -0.37 2.96 1.49; C -1.49 2.23 -2.16; H -2.21 1.70 -2.81; H -1.55 3.30 -2.43; H -0.47 1.90 -2.44; O -2.23 1.32 1.86; H -1.88 0.16 0.85; C -3.07 1.74 2.80; C -3.10 3.10 3.21; H -2.40 3.80 2.75; C -3.99 3.53 4.18; H -3.99 4.59 4.48; C -4.89 2.65 4.79; H -5.59 2.99 5.55; C -4.86 1.30 4.40; H -5.55 0.59 4.87; C -3.98 0.86 3.43; H -3.96 -0.20 3.13"}], "lowest_complexes_found": [{"what": "the reactants' complex", "enthalpy_over_the_free_reactants_at_298_K_kJ_mol": {"ωB97M-V": -38.9, "PW6B95-D3(BJ)": -35.3, "PBE0-D3(BJ)": -41.5, "r²SCAN-D4": -41.7, "range": "6.4 kJ/mol, 16% of their mean size", "signs": "agree"}, "entropy_at_298_K_J_mol_K": -172.3, "parting": ["Si–N 1.77 Å, order 0.94", "H–O 0.99 Å, order 0.91"], "forming": ["Si–O 3.52 Å, order 0.03", "H–N 1.83 Å, order 0.07"], "charge_on_the_first_reactants_atoms_e": 0.1}]}], "rates": {"°C": [100, 200, 300, 400], "log10_rate_constant_cm3_per_molecule_and_s": {"ωB97M-V": [-23.2, -21.8, -20.9, -20.2], "PW6B95-D3(BJ)": [-23.5, -22.1, -21.1, -20.4], "PBE0-D3(BJ)": [-23.1, -21.7, -20.8, -20.2], "r²SCAN-D4": [-22.6, -21.4, -20.5, -19.9], "range": [0.9, 0.7, 0.6, 0.5]}, "ωB97M-V_log10_chance_per_collision": [-13.7, -12.3, -11.5, -10.9], "ωB97M-V_limited_at_300_°C_by": "a saddle", "ωB97M-V_tunnelling_factor_at_the_highest_saddle": [1.0, 1.0, 1.0, 1.0]}, "doubts": ["Some of these results are doubtful; see the notes after them."], "notes_on_the_results": {"doubts": ["On the potential the singlet saddle's descent towards the products stops in a strained form, about 69 kJ/mol over them. The way between the two wasn't sought, so the barrier may be higher."]}, "run_times": ["search over shapes, conformers and spins, with the learned potential OrbMol-v2, 3 runs (10 to 22 atoms): 25 to 74 s each on 4 vCPUs (AMD EPYC).", "ωB97X-D3(BJ) relaxations and vibrations, and single points in four functionals, in PySCF, 2 runs (22 to 25 atoms): 660 to 2,270 s each on 8 vCPUs (AMD EPYC).", "ωB97X-D3(BJ) relaxations and vibrations, and single points in four functionals, in PySCF, 2 runs (10 to 13 atoms): 95 to 454 s each on 4 vCPUs (AMD EPYC, Intel Xeon).", "search over shapes, conformers and spins, with the learned potential OrbMol-v2 (25 atoms): 60 s on 16 vCPUs (Intel Xeon).", "search for a reaction's path, with the learned potential OrbMol-v2, 2 runs (35 atoms): 1,820 to 1,913 s each on 16 vCPUs (AMD EPYC).", "ωB97X-D3(BJ) saddle search and vibrations, and single points in four functionals, in PySCF (35 atoms): 4,655 s on 16 vCPUs (AMD EPYC).", "ωB97X-D3(BJ) relaxation of a complex, its vibrations, and single points in four functionals, in PySCF (35 atoms): 4,631 s on 16 vCPUs (AMD EPYC)."]}